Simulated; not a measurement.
{"material": "Mo3B2", "structure_type": "space group P4/mbm", "space_group": "P4/mbm (127)", "method": "Plane-wave PAW DFT, on a perfect, fully ordered crystal. r²SCAN, PBEsol and RPBE each relaxed it at 0 K within its space group, and searched its primitive cell for a lower electronic or magnetic state. Each keeps its own lattice. The main method is r²SCAN, whose lattice and moments any further method takes, with no such search. Spin–orbit coupling is left out unless it's named. The values are thermal means at 295 K over the interpolated bands' Fermi surface, of both spins. ρλ is the resistivity times the mean free path if every state has the same path, and at equal specularity and reflection a lower one usually means that walls and grain boundaries cost less. Its mean is that of the mean conductivity. The ballistic conductance is per area of the named plane. Sheets are counted in the double-zone scheme where the space group sticks bands together. A separate HSE06 run did search for a lower state, and the doubts give its result. These values have no lab check of their own.", "conventional_cell_by_method": {"r²SCAN": {"a_A": 6.0109, "c_A": 3.1444}, "PBEsol": {"a_A": 5.9834, "c_A": 3.1263}, "RPBE": {"a_A": 6.0544, "c_A": 3.1676}}, "primitive_cell_in_r²SCAN": {"vectors_A": [[6.0109, 0.0, 0.0], [0.0, 6.0109, 0.0], [0.0, 0.0, 3.1444]], "fractional_sites": [["Mo", 0.0, 0.0, 0.0], ["Mo", 0.5, 0.5, 0.0], ["Mo", 0.1729, 0.6729, 0.5], ["Mo", 0.8271, 0.3271, 0.5], ["Mo", 0.3271, 0.1729, 0.5], ["Mo", 0.6729, 0.8271, 0.5], ["B", 0.3876, 0.8876, 0.0], ["B", 0.6124, 0.1124, 0.0], ["B", 0.1124, 0.3876, 0.0], ["B", 0.8876, 0.6124, 0.0]]}, "by_method": {"r²SCAN": {"rho_lambda_1e-16_ohm_m2": {"along a": 8.15, "along c": 10.5, "mean": 8.81}, "ballistic_conductance_1e15_S_m2": {"(001)": 0.791, "(100)": 0.907, "(110)": 0.877, "(101)": 0.79, "(111)": 0.802, "mean over all planes": 0.851}, "area_of_both_spins_per_A2": 34.7, "mean_speed_1e5_m_s": 6.04, "states_per_eV_and_atom": 0.457}, "PBEsol": {"rho_lambda_1e-16_ohm_m2": {"along a": 7.99, "along c": 11.1, "mean": 8.82}, "ballistic_conductance_1e15_S_m2": {"(001)": 0.769, "(100)": 0.916, "(110)": 0.89, "(101)": 0.773, "(111)": 0.79, "mean over all planes": 0.85}, "area_of_both_spins_per_A2": 34.7, "mean_speed_1e5_m_s": 5.78, "states_per_eV_and_atom": 0.472}, "RPBE": {"rho_lambda_1e-16_ohm_m2": {"along a": 8.26, "along c": 11.1, "mean": 9.03}, "ballistic_conductance_1e15_S_m2": {"(001)": 0.762, "(100)": 0.89, "(110)": 0.864, "(101)": 0.763, "(111)": 0.777, "mean over all planes": 0.831}, "area_of_both_spins_per_A2": 33.9, "mean_speed_1e5_m_s": 5.54, "states_per_eV_and_atom": 0.499}, "r²SCAN with spin–orbit coupling": {"rho_lambda_1e-16_ohm_m2": {"along a": 8.4, "along c": 10.6, "mean": 9.03}, "ballistic_conductance_1e15_S_m2": {"(001)": 0.778, "(100)": 0.882, "(110)": 0.851, "(101)": 0.775, "(111)": 0.786, "mean over all planes": 0.83}, "area_of_both_spins_per_A2": 33.9, "mean_speed_1e5_m_s": 6.0, "states_per_eV_and_atom": 0.452}, "LAK": {"rho_lambda_1e-16_ohm_m2": {"along a": 8.24, "along c": 9.99, "mean": 8.75}, "ballistic_conductance_1e15_S_m2": {"(001)": 0.814, "(100)": 0.903, "(110)": 0.87, "(101)": 0.81, "(111)": 0.818, "mean over all planes": 0.857}, "area_of_both_spins_per_A2": 34.9, "mean_speed_1e5_m_s": 6.2, "states_per_eV_and_atom": 0.448}, "TASK": {"rho_lambda_1e-16_ohm_m2": {"along a": 8.14, "along c": 10.5, "mean": 8.8}, "ballistic_conductance_1e15_S_m2": {"(001)": 0.791, "(100)": 0.907, "(110)": 0.877, "(101)": 0.791, "(111)": 0.803, "mean over all planes": 0.852}, "area_of_both_spins_per_A2": 34.7, "mean_speed_1e5_m_s": 6.32, "states_per_eV_and_atom": 0.438}, "HSE06": {"rho_lambda_1e-16_ohm_m2": {"along a": 8.33, "along c": 10.1, "mean": 8.84}, "ballistic_conductance_1e15_S_m2": {"(001)": 0.809, "(100)": 0.895, "(110)": 0.862, "(101)": 0.803, "(111)": 0.81, "mean over all planes": 0.849}, "area_of_both_spins_per_A2": 34.6, "mean_speed_1e5_m_s": 7.05, "states_per_eV_and_atom": 0.388}}, "mean_rho_lambda": {"range_across_methods_as_percent_of_their_mean": 3.2, "over_copper's_in_the_same_functional": {"r²SCAN": 1.34, "PBEsol": 1.35, "RPBE": 1.3, "r²SCAN with spin–orbit coupling": 1.37, "LAK": 1.33, "TASK": 1.34, "HSE06": 1.34}}, "sheets_in_r²SCAN_at_0_K_with_at_least_1_percent_of_the_area": [{"copies": 1, "form": "open", "percent_of_the_area": 41.0, "mean_speed_1e5_m_s": 7.17}, {"copies": 1, "form": "open", "percent_of_the_area": 41.0, "mean_speed_1e5_m_s": 4.21}, {"copies": 1, "form": "closed, around electrons", "percent_of_the_area": 8.1, "mean_speed_1e5_m_s": 8.62}, {"copies": 1, "form": "closed, around holes", "percent_of_the_area": 4.3, "mean_speed_1e5_m_s": 4.65}, {"copies": 1, "form": "closed, around electrons", "percent_of_the_area": 4.2, "mean_speed_1e5_m_s": 8.59}, {"copies": 2, "form": "closed, around electrons", "percent_of_the_area": 1.4, "mean_speed_1e5_m_s": 5.19}], "percent_of_the_projected_states_within_0.1_eV_of_the_Fermi_level_in_r²SCAN": {"Mo s": 1, "Mo p": 1, "Mo d": 89, "B s": 1, "B p": 8}, "notes_on_the_results": {"doubts": ["In HSE06 the program warned of a possible lower state, with a gap or unpaired spins, though true metals can get that warning too. A search of the primitive cell found none."]}, "run_times": ["r²SCAN relaxation of the crystal, with a search for lower electronic states, in the DFT code (10 atoms): 102 s on 32 vCPUs (Intel Xeon).", "PBEsol relaxation of the crystal, with a search for lower electronic states, in the DFT code (10 atoms): 77 s on 32 vCPUs (AMD EPYC).", "RPBE relaxation of the crystal, with a search for lower electronic states, in the DFT code (10 atoms): 105 s on 32 vCPUs (Intel Xeon).", "r²SCAN Fermi surface, in the DFT code (10 atoms): 58 s on 16 vCPUs (Intel Xeon).", "PBEsol Fermi surface, in the DFT code (10 atoms): 10 s on 16 vCPUs (AMD EPYC).", "RPBE Fermi surface, in the DFT code (10 atoms): 20 s on 16 vCPUs (Intel Xeon).", "r²SCAN with spin–orbit coupling Fermi surface, in the DFT code (10 atoms): 58 s on 16 vCPUs (AMD EPYC 9755).", "LAK Fermi surface, in the DFT code (10 atoms): 14 s on 16 vCPUs (AMD EPYC).", "TASK Fermi surface, in the DFT code (10 atoms): 29 s on 16 vCPUs (Intel Xeon).", "HSE06 Fermi surface, in the DFT code (10 atoms): 32 s on 16 vCPUs (Intel Xeon 6975P-C).", "HSE06 Fermi surface after a search for lower electronic states, in the DFT code (10 atoms): 370 s on 16 vCPUs (Intel Xeon)."]}